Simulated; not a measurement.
{"material": "Fm-3m ThN(110) on Imma Zn₂SnO₄(100) [spinel (110)]", "family": "metals on semiconductors and insulators", "design": {"substrate": "Zn2SnO4", "film": "ThN", "fit": 1}, "method": "One abrupt interface between two stoichiometric slabs in vacuum, at 0 K, with the film strained to the substrate. Indices are on the axes of each space group's standard setting. Each crystal was relaxed beforehand in r²SCAN+rVV10 in VASP. The learned potential PET-MAD ranked its faces and endings, and with D3 chose the arrangement, and but for magnetic metals and some other magnets set the film's thinning and inner displacements and each slab's far face, which DFT holds as they are. r²SCAN+rVV10 in our DFT code (PAW, 480 eV, dipole correction) relaxed up to 6 Å on each side of the interface, and the same atoms of each slab alone, for up to three pairs of endings. The values are those of the pair with the highest work of separation less the cost of its two cuts, which is the potential's less what the bare slabs gain in DFT. Band edges are those of the unstrained bulk crystals in HSE06, plus any spin–orbit shift from r²SCAN in VASP, lined up by the atoms' potentials in each slab's middle, and followed to the interface along any field there.", "check_against_measurements": {"summary": "The barriers were compared with published measurements on 249 pairs, whatever face was measured and with a pair's two barriers related by its measured gap, and were 0.45 eV off for electrons and 0.53 for holes (root mean square), with the largest misses on wide gaps. Their differences between two substrates under one metal beat predicting none, though for electrons only narrowly without the gaps of over 5 eV, but those between two metals on one substrate didn't: they were 0.44 eV off against 0.38, though 70% of those measured at 0.2 eV or more had the right sign. The works were compared with those of 62 pairs, mostly from liquid drops on ceramics or glass and then raised by 28% (the median by which the solid metals' calculated surface energies exceed their liquids' measured surface tensions), and were 0.76 J/m² too high on average, most of all on nitrides, SiC and diamond, and their differences were worse than predicting none (1.04 against 0.54 J/m²). The dipole is unchecked. Where two metals' barriers were calculated to differ by 0.65 eV or more, the measured difference was typically a third of that, so a ranking of metals is the calculation's, and may not hold in real contacts. The 25 electron barriers that were calculated at 0.6 eV or less, with 1.5 eV or more for holes, were 0.5 eV too low on average. About a fifth of the library was added after this comparison: most of its magnets, ordered alloys and semimetals, every crystal of over 24 atoms, and those with Pr, Nd or a noble gas. Eleven electron barriers with those metals, seven of them Cr's, were then 0.77 eV off, or 0.43 without Cr on BN, which was 2.2 eV too low. Three more were stopped unfinished.", "properties": {"electron barrier": {"bar": "missed, with an error in a change of substrate of 0.63 eV, against a bar of 0.40 and 1.31 for predicting no change", "least_change_taken_as_resolved": "0.65 eV"}, "hole barrier": {"bar": "missed, with an error in a change of substrate of 0.80 eV, against a bar of 0.40 and 1.71 for predicting no change", "least_change_taken_as_resolved": "0.8 eV"}}, "failed": {"a barrier's change between two metals on one substrate": "an error of 0.44 eV, against a bar of 0.40 and 0.38 for predicting no change", "work of separation": "an error in a change of 1.04 J/m², against a bar of 0.45 and 0.54 for predicting no change"}}, "known_limit": "Against measurements of liquid metals on crystals with a gap, this method's works of separation did worse than predicting no change. They are those of ideal, clean faces, and can be many times the measured ones, above all on diamond, SiC and nitrides. Our DFT code often warns that a k-mesh, which is shifted off Γ, lacks the crystal's symmetry. For 107 bulk crystals with that warning, the HSE06 gaps were within 0.1 eV of VASP's. Its effect on the slabs is untested.", "warnings": ["Zn₂SnO₄ is a small ordered cell, which stands for a crystal whose mixed atoms are usually disordered. Its gap and band edges may differ from a random one's by a few tenths of an eV.", "Nothing tests how far the two crystals would react in time, or whether this interface could be grown. Other faces, endings or oxygen contents can give very different values."], "caution": "Some of these results are doubtful; see the notes after them.", "substrate": {"formula": "Zn2SnO4", "space_group": "Imma", "lattice_lengths_A": [5.984, 6.236, 8.66], "face": "(100)", "cells_in_the_ending": 1, "outer_planes_before_relaxing": "ZnSnO₂, Zn₂O₄ at 1.5 Å, Zn₂Sn₂O₄ at 3.0 Å (the cut goes through a plane of Zn₂Sn₂O₄, and leaves it partly filled, with ZnSnO₂)", "on_the_relaxed_bare_face": "each element's outermost atom lies at a depth of 0.0 Å for O, 0.7 Å for Sn and 0.9 Å for Zn", "hse06_gap_eV": 2.82, "r2scan_rvv10_gap_without_spin_orbit_coupling_eV": 1.53, "spin_orbit_coupling_included": true, "bare_ionisation_energy_eV": 7.66, "bare_electron_affinity_eV": 4.84}, "film": {"formula": "ThN", "space_group": "Fm-3m", "lattice_lengths_A": [5.16, 5.16, 5.16], "face": "(110)", "cells_in_the_ending": 1, "outer_planes_before_relaxing": "ThN, ThN at 1.8 Å", "on_the_relaxed_bare_face": "each element's outermost atom lies at a depth of 0.0 Å for Th and 0.3 Å for N", "note": "The lattice lengths are the unstrained crystal's, and the bare levels the strained film's.", "bare_work_function_eV": 2.96}, "fit": "3 cells of ThN(110) on 1 of Zn₂SnO₄(100), with [1-1-2] along [010], in 54.0 Å² and 154 atoms; the film is strained by −1.3% and −3.1% in the plane and +2.3% along its normal", "values": {"electron_barrier_eV": -0.63, "hole_barrier_eV": 3.45, "work_of_separation_J_per_m2": 4.15, "shortest_distance_across_A": 1.91, "interface_dipole_eV": -1.25}, "standard_errors": {"electron_barrier_eV": 0.63, "hole_barrier_eV": 0.63, "interface_dipole_eV": 0.63}, "definitions": {"electron_barrier_eV": "The substrate's conduction edge less the Fermi level.", "hole_barrier_eV": "The Fermi level less the substrate's valence edge.", "work_of_separation_J_per_m2": "The energy to part the interface into two relaxed slabs, with the film still strained.", "shortest_distance_across_A": "The shortest distance between an atom of the substrate and one of the film.", "interface_dipole_eV": "How far joining raises the film's levels against the substrate's, from where a common vacuum level puts them.", "standard_errors": "Rough allowances for tied endings, a field in a slab, charge in r²SCAN's bands or a semimetal's gap on the k-mesh. They aren't statistical, and leave out the method's own error."}, "search": ["the learned potential PET-MAD, with D3's dispersion, relaxed 30 placings of 2 pairs of endings, and has a work of separation of 4.28 J/m² for this one", "Zn₂SnO₄ ends, before relaxing and in one cell of its face, in ZnSnO₂, Zn₂O₄ at 1.5 Å, Zn₂Sn₂O₄ at 3.0 Å (the cut goes through a plane of Zn₂Sn₂O₄, and leaves it partly filled, with ZnSnO₂)", "ThN ends, before relaxing and in one cell of its face, in ThN, ThN at 1.8 Å", "Zn₂SnO₄'s indices are on its ordered cell's axes, and its (100) is the (110) face of its parent spinel"], "other_endings": ["in the same DFT with Zn₂SnO₄ ending in ZnO₂, Zn₂Sn₂O₄ at 1.5 Å, Zn₂O₄ at 3.0 Å (the cut goes through a plane of Zn₂O₄, and leaves it partly filled, with ZnO₂), which ranks 0.92 J/m² behind: electron barrier −0.29 eV, hole barrier 3.11 eV, dipole −1.31 eV and work of separation 3.10 J/m², with a bare ionisation energy of 7.38 eV for Zn₂SnO₄ and N–Zn nearest across (its joined cell's furthest atom, of O, moved 2.60 Å; less sure, for charge in r²SCAN's own bands, a negative barrier, a rearranged joined cell and the start of a reaction or of mixing)"], "bonding": "shortest distance across 1.91 Å (N–Zn, the film's atom first); contacts within 1.17 times their covalent radii and 0.7 Å of both atoms' shortest: N–Zn 1.9 per nm² at 1.91 Å, Th–O 11.1 per nm² at 2.24–2.40 Å", "structure": {"cell_A": [[6.236, 0.0, 0.0], [0.0, 8.66, 0.0], [0.0, 0.0, 50.4]], "symbols": "Zn Sn O O O O Zn Zn O O Zn Zn Sn Sn O O O O O O Zn Zn O O Zn Zn Sn Sn O O O O O O Zn Zn O O Zn Zn Sn Sn O O O O O O Zn Zn O O Zn Zn Sn Sn O O O O O O Zn Zn O O Zn Zn Sn Sn O O O O O O Zn Zn O O Zn Zn Sn Sn O O O O O O Zn Zn O O Zn Zn Sn Sn O O O O O O Zn Zn O O Zn Sn O O Th N Th N Th N Th N Th N Th N Th N Th N Th N Th N Th N Th N Th N Th N Th N Th N Th N Th N Th N Th N Th N", "substrate_atoms": 112, "positions_from_the_learned_potential_A": [[0.74, 5.5, 7.48], [0.14, 8.66, 7.33], [0.67, 1.8, 6.89], [6.04, 6.8, 6.7], [1.66, 8.51, 8.59], [4.75, 8.6, 8.49], [1.65, 1.9, 8.57], [4.63, 6.72, 8.78], [1.52, 4.31, 8.61], [4.72, 4.63, 8.68], [4.68, 1.18, 9.99], [1.56, 7.45, 10.15], [3.13, 4.35, 9.98], [6.2, 4.28, 10.09], [3.19, 6.37, 10.13], [3.03, 2.31, 9.92], [6.18, 6.35, 10.12], [0.12, 2.26, 10.04], [4.64, 4.3, 11.47], [1.58, 4.3, 11.42], [4.68, 6.45, 11.6], [1.57, 2.18, 11.56], [4.67, 8.65, 11.66], [1.56, 0.05, 11.69], [1.56, 5.55, 13.06], [4.68, 3.11, 13.06], [0.0, 0.0, 13.06], [3.12, 0.0, 13.06], [0.11, 2.04, 13.06], [6.13, 6.62, 13.06], [3.01, 2.04, 13.06], [3.22, 6.62, 13.06], [1.56, 0.01, 14.46], [4.68, 8.65, 14.46], [1.56, 2.16, 14.55], [4.68, 6.49, 14.55], [1.56, 4.32, 14.65], [4.68, 4.34, 14.65], [4.68, 1.22, 16.05], [1.56, 7.44, 16.05], [3.12, 4.33, 16.05], [0.0, 4.33, 16.05], [3.22, 6.37, 16.05], [3.01, 2.29, 16.05], [6.13, 6.37, 16.05], [0.11, 2.29, 16.05], [4.68, 4.34, 17.45], [1.56, 4.32, 17.45], [4.68, 6.49, 17.55], [1.56, 2.16, 17.55], [4.68, 8.65, 17.64], [1.56, 0.01, 17.64], [1.56, 5.55, 19.04], [4.68, 3.11, 19.04], [0.0, 0.0, 19.04], [3.12, 0.0, 19.04], [0.11, 2.04, 19.04], [6.13, 6.62, 19.04], [3.01, 2.04, 19.04], [3.22, 6.62, 19.04], [1.56, 0.01, 20.44], [4.68, 8.65, 20.44], [1.56, 2.16, 20.54], [4.68, 6.49, 20.54], [1.56, 4.32, 20.63], [4.68, 4.34, 20.63], [4.68, 1.22, 22.03], [1.56, 7.44, 22.03], [3.12, 4.33, 22.03], [0.0, 4.33, 22.03], [3.22, 6.37, 22.03], [3.01, 2.29, 22.03], [6.13, 6.37, 22.03], [0.11, 2.29, 22.03], [4.68, 4.34, 23.43], [1.56, 4.32, 23.43], [4.68, 6.49, 23.53], [1.56, 2.16, 23.53], [4.68, 8.65, 23.63], [1.56, 0.01, 23.63], [1.56, 5.55, 25.03], [4.68, 3.11, 25.03], [0.0, 0.0, 25.03], [3.12, 0.0, 25.03], [0.11, 2.04, 25.03], [6.13, 6.62, 25.03], [3.01, 2.04, 25.03], [3.22, 6.62, 25.03], [1.56, 0.07, 26.45], [4.68, 8.61, 26.41], [1.54, 2.23, 26.53], [4.68, 6.4, 26.43], [1.56, 4.36, 26.71], [4.69, 4.31, 26.71], [4.76, 1.43, 27.61], [1.59, 7.44, 27.9], [3.13, 4.36, 28.11], [0.02, 4.41, 28.15], [3.28, 6.42, 28.07], [3.02, 2.29, 28.04], [6.12, 6.46, 28.03], [0.12, 2.36, 28.16], [4.68, 4.43, 29.51], [1.58, 4.6, 29.48], [4.77, 7.19, 29.22], [6.05, 1.77, 30.15], [4.61, 0.47, 29.4], [1.77, 8.13, 29.76], [4.87, 3.76, 31.36], [2.76, 1.3, 29.95], [3.01, 4.31, 31.93], [4.36, 6.99, 31.18], [1.41, 2.7, 43.7], [3.49, 1.26, 43.44], [4.53, 2.7, 41.93], [2.45, 4.15, 42.06], [1.41, 2.7, 40.06], [3.49, 1.27, 40.03], [4.52, 2.71, 38.25], [2.44, 4.15, 38.25], [1.4, 2.67, 36.45], [3.51, 1.28, 36.38], [4.57, 2.77, 34.53], [2.37, 4.03, 34.82], [1.61, 2.76, 32.65], [3.52, 1.22, 33.16], [3.49, 5.59, 43.7], [5.57, 4.15, 43.44], [0.37, 5.59, 41.93], [4.53, 7.04, 42.06], [3.48, 5.59, 40.06], [5.57, 4.15, 40.03], [0.36, 5.59, 38.25], [4.52, 7.04, 38.25], [3.48, 5.59, 36.38], [5.55, 4.18, 36.37], [0.38, 5.61, 34.51], [4.64, 7.21, 34.6], [2.26, 6.27, 31.07], [5.94, 4.03, 32.99], [5.57, 8.47, 43.7], [1.41, 7.04, 43.44], [2.45, 8.48, 41.93], [0.37, 1.26, 42.06], [5.56, 8.48, 40.06], [1.41, 7.04, 40.03], [2.44, 8.48, 38.25], [0.36, 1.26, 38.25], [5.56, 8.5, 36.42], [1.41, 7.01, 36.41], [2.41, 8.43, 34.55], [0.37, 1.26, 34.4], [5.38, 8.42, 32.61], [1.15, 7.18, 32.91]], "relaxed_positions_A": [[0.74, 5.5, 7.48], [0.14, 8.66, 7.33], [0.67, 1.8, 6.89], [6.04, 6.8, 6.7], [1.66, 8.51, 8.59], [4.75, 8.6, 8.49], [1.65, 1.9, 8.57], [4.63, 6.72, 8.78], [1.52, 4.31, 8.61], [4.72, 4.63, 8.68], [4.68, 1.18, 9.99], [1.56, 7.45, 10.15], [3.13, 4.35, 9.98], [6.2, 4.28, 10.09], [3.19, 6.37, 10.13], [3.03, 2.31, 9.92], [6.18, 6.35, 10.12], [0.12, 2.26, 10.04], [4.64, 4.3, 11.47], [1.58, 4.3, 11.42], [4.68, 6.45, 11.6], [1.57, 2.18, 11.56], [4.67, 8.65, 11.66], [1.56, 0.05, 11.69], [1.56, 5.55, 13.06], [4.68, 3.11, 13.06], [0.0, 0.0, 13.06], [3.12, 0.0, 13.06], [0.11, 2.04, 13.06], [6.13, 6.62, 13.06], [3.01, 2.04, 13.06], [3.22, 6.62, 13.06], [1.56, 0.01, 14.46], [4.68, 8.65, 14.46], [1.56, 2.16, 14.55], [4.68, 6.49, 14.55], [1.56, 4.32, 14.65], [4.68, 4.34, 14.65], [4.68, 1.22, 16.05], [1.56, 7.44, 16.05], [3.12, 4.33, 16.05], [0.0, 4.33, 16.05], [3.22, 6.37, 16.05], [3.01, 2.29, 16.05], [6.13, 6.37, 16.05], [0.11, 2.29, 16.05], [4.68, 4.34, 17.45], [1.56, 4.32, 17.45], [4.68, 6.49, 17.55], [1.56, 2.16, 17.55], [4.68, 8.65, 17.64], [1.56, 0.01, 17.64], [1.56, 5.55, 19.04], [4.68, 3.11, 19.04], [0.0, 0.0, 19.04], [3.12, 0.0, 19.04], [0.11, 2.04, 19.04], [6.13, 6.62, 19.04], [3.01, 2.04, 19.04], [3.22, 6.62, 19.04], [1.56, 0.01, 20.44], [4.68, 8.65, 20.44], [1.56, 2.16, 20.54], [4.68, 6.49, 20.54], [1.56, 4.32, 20.63], [4.68, 4.34, 20.63], [4.68, 1.22, 22.03], [1.56, 7.44, 22.03], [3.12, 4.33, 22.03], [0.0, 4.33, 22.03], [3.22, 6.37, 22.03], [3.01, 2.29, 22.03], [6.13, 6.37, 22.03], [0.11, 2.29, 22.03], [4.68, 4.34, 23.43], [1.56, 4.32, 23.43], [4.68, 6.49, 23.53], [1.56, 2.16, 23.53], [4.68, 8.65, 23.63], [1.56, 0.01, 23.63], [1.56, 5.55, 25.03], [4.68, 3.11, 25.03], [0.0, 0.0, 25.03], [3.12, 0.0, 25.03], [0.11, 2.04, 25.03], [6.13, 6.62, 25.03], [3.01, 2.04, 25.03], [3.22, 6.62, 25.03], [1.56, 0.06, 26.43], [4.68, 8.59, 26.42], [1.55, 2.23, 26.53], [4.68, 6.38, 26.44], [1.57, 4.36, 26.72], [4.69, 4.32, 26.71], [4.77, 1.38, 27.66], [1.6, 7.46, 27.89], [3.13, 4.34, 28.13], [0.02, 4.38, 28.15], [3.27, 6.4, 28.13], [3.04, 2.26, 28.03], [6.14, 6.45, 28.08], [0.14, 2.33, 28.13], [4.7, 4.3, 29.5], [1.56, 4.55, 29.5], [4.76, 7.22, 29.22], [6.15, 1.75, 30.13], [4.64, 0.48, 29.52], [1.81, 8.24, 29.71], [4.82, 4.59, 31.44], [2.79, 1.39, 29.98], [2.92, 4.5, 31.98], [4.39, 6.79, 31.14], [1.36, 2.78, 43.75], [3.44, 1.34, 43.48], [4.48, 2.78, 41.98], [2.4, 4.22, 42.1], [1.36, 2.78, 40.1], [3.44, 1.34, 40.08], [4.47, 2.78, 38.29], [2.39, 4.23, 38.29], [1.34, 2.74, 36.46], [3.46, 1.38, 36.3], [4.5, 2.86, 34.48], [2.31, 4.1, 34.83], [1.55, 2.83, 32.59], [3.48, 1.27, 33.08], [3.44, 5.66, 43.75], [5.52, 4.23, 43.48], [0.32, 5.66, 41.98], [4.48, 7.11, 42.1], [3.43, 5.67, 40.1], [5.51, 4.23, 40.08], [0.31, 5.67, 38.29], [4.47, 7.11, 38.29], [3.44, 5.68, 36.44], [5.5, 4.25, 36.32], [0.35, 5.7, 34.53], [4.61, 7.32, 34.56], [2.13, 6.35, 30.98], [5.93, 4.14, 32.92], [5.52, 8.55, 43.75], [1.36, 7.11, 43.48], [2.4, 8.55, 41.98], [0.32, 1.34, 42.1], [5.51, 8.55, 40.1], [1.36, 7.11, 40.08], [2.39, 8.56, 38.29], [0.31, 1.34, 38.29], [5.51, 8.59, 36.44], [1.34, 7.07, 36.38], [2.37, 8.52, 34.56], [0.31, 1.36, 34.34], [5.32, 8.47, 32.56], [1.09, 7.27, 32.84]], "largest_force_eV_per_A": 0.028}, "notes_on_the_results": {"warnings": ["Zn₂SnO₄'s bare levels, and so the dipole, are those of its partly filled plane, and may be far from a real surface's. So may the line-up, where the crystals hardly bond.", "The Fermi level has reached r²SCAN's own conduction band, whose carriers hold it back, so the barriers are less sure. The edges are read just behind the relaxed atoms.", "A negative barrier's size isn't reliable, since the edges were corrected after the charge had settled, and the k-mesh misses the band's extremum. It means that there is little or no barrier, and that the other is about the gap.", "The joined cell has rearranged, moving an atom of O in Zn₂SnO₄ by 2.6 Å and an atom of Th in ThN by 2.3 Å, and another search could end elsewhere.", "The crystals have begun to react or mix, and the values include that. These atoms have lost at least half of their shortest bonds to their own crystal, and are bonded to the other: 1 Zn of Zn₂SnO₄ (from O to Th), 1 O of Zn₂SnO₄ (from Zn to Th) and 1 Th of ThN (from N to O)."]}, "run_times": ["structure search with the learned potential PET-MAD and D3 (154 atoms): 507 s on 16 vCPUs (AMD EPYC).", "r²SCAN+rVV10 potentials and edges of a bulk crystal in our DFT code (14 atoms): 10 s on 16 vCPUs (AMD EPYC).", "HSE06 band edges of a bulk crystal in our DFT code (14 atoms): 15 s on 16 vCPUs (AMD EPYC).", "r²SCAN+rVV10 relaxation of a slab in our DFT code, 5 runs (42 to 154 atoms): 137 to 5,370 s each on 16 vCPUs (Intel Xeon).", "r²SCAN+rVV10 single point of a slab in our DFT code, 2 runs (154 atoms): 662 to 717 s each on 60 vCPUs (Intel Xeon).", "r²SCAN+rVV10 relaxation of a slab in our DFT code, 2 runs (112 atoms): 117 to 358 s each on 16 vCPUs (Intel Xeon).", "r²SCAN+rVV10 single point of a slab in our DFT code, 2 runs (112 atoms): 107 to 212 s each on 16 vCPUs (AMD EPYC, Intel Xeon).", "r²SCAN+rVV10 single point of a slab in our DFT code (42 atoms): 161 s on 16 vCPUs (Intel Xeon)."]}